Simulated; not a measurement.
{"material": "amorphous Si₅₈Y₄₂ oxynitride with 27% N", "family": "silicate, aluminate and oxynitride glasses", "design": {"Al": 0, "Mg": 0, "Sr": 0, "La": 0, "Y": 42, "Sc": 0, "Ta": 0, "Ti": 0, "nitrogen": 27}, "nominal_atomic_percent": {"Si": 22.51, "Y": 16.3, "O": 44.67, "N": 16.52}, "method": "One small cell of this glass, which a learned potential quenched from the melt. r²SCAN in the DFT code relaxed the atoms without spin, in a cell whose volume the potential had set, and HSE06 was run on the result. A gap lies between a cell's highest filled and lowest empty levels at Γ, so tail and defect states count. The formation energy is from the elements' crystals and O₂ and N₂ molecules, with no correction. The quench is many orders of magnitude faster than any real melt's, and the glass has no hydrogen or pores, so a deposited film may be denser or lighter. This composition may crystallise, unmix or lose nitrogen when it is really melted.", "check_against_measurements": "None of these values has been checked against measurements.", "atoms_in_the_cell": {"N": 13, "O": 36, "Si": 18, "Y": 13}, "shows_crystalline_order": false, "formation_energy_ev_per_atom": -2.764, "r2scan_gap_ev": 3.636, "hse06_gap_ev": 4.508, "relaxation": {"converged": true, "steps": 6, "energy_change_ev": -0.121, "largest_force_left_ev_per_angstrom": 0.034}, "structure_from_the_learned_potential": {"cubic_cell_side_angstrom": 10.147, "positions_angstrom": {"N": [[6.725, 7.327, 0.337], [8.869, 0.539, 8.391], [10.102, 0.903, 3.513], [1.716, 4.18, 5.604], [0.889, 6.53, 7.139], [6.186, 6.458, 7.903], [4.026, 0.596, 8.375], [0.578, 6.943, 2.143], [3.793, 7.937, 8.379], [6.402, 9.254, 8.696], [8.242, 7.807, 2.485], [3.955, 4.194, 3.962], [7.969, 9.926, 0.827]], "O": [[9.18, 8.219, 5.929], [8.673, 7.444, 8.402], [7.706, 4.428, 8.785], [5.973, 9.233, 2.393], [3.797, 2.448, 6.257], [7.401, 9.729, 4.701], [0.594, 3.488, 2.516], [4.35, 1.988, 1.901], [4.413, 5.595, 9.712], [8.213, 2.702, 2.592], [9.965, 3.71, 7.524], [4.096, 9.399, 0.478], [2.098, 9.564, 4.511], [3.835, 6.772, 2.864], [2.49, 2.016, 4.074], [2.953, 6.394, 5.123], [1.68, 5.118, 9.724], [6.429, 4.035, 6.5], [1.168, 9.64, 7.772], [4.733, 9.936, 4.998], [3.237, 4.32, 1.488], [8.338, 5.843, 6.429], [8.567, 5.588, 3.619], [2.129, 0.182, 2.138], [0.626, 9.296, 10.106], [0.897, 1.704, 9.593], [5.797, 6.124, 4.611], [0.826, 1.618, 6.24], [3.662, 3.153, 9.362], [9.345, 3.107, 4.9], [6.153, 1.878, 4.052], [5.903, 4.028, 2.151], [3.472, 5.456, 7.375], [8.803, 5.312, 0.967], [6.644, 1.703, 9.723], [6.719, 1.182, 6.497]], "Si": [[9.127, 6.337, 2.234], [7.132, 8.544, 1.444], [2.147, 5.691, 6.393], [3.049, 3.189, 5.062], [4.625, 9.308, 9.028], [1.627, 0.7, 3.626], [9.435, 7.002, 6.967], [0.378, 3.177, 6.141], [7.185, 5.122, 7.398], [0.293, 0.297, 8.937], [4.487, 6.439, 8.238], [3.165, 4.538, 9.981], [4.377, 3.522, 2.405], [6.15, 0.593, 5.08], [9.669, 2.539, 3.279], [7.515, 0.313, 9.383], [7.057, 7.68, 8.869], [4.264, 5.947, 4.192]], "Y": [[1.602, 7.623, 9.032], [7.544, 7.503, 4.569], [10.008, 9.192, 1.979], [5.38, 2.343, 7.854], [3.87, 8.996, 2.862], [2.998, 1.206, 0.204], [9.047, 0.319, 6.103], [6.668, 5.163, 0.428], [7.12, 3.962, 4.304], [2.856, 0.312, 6.469], [1.702, 5.32, 2.952], [6.586, 1.373, 1.904], [9.906, 3.805, 9.612]]}}, "structure_relaxed_by_dft": {"cubic_cell_side_angstrom": 10.147, "positions_angstrom": {"N": [[6.719, 7.347, 0.307], [8.874, 0.508, 8.389], [10.116, 0.901, 3.503], [1.712, 4.171, 5.608], [0.878, 6.554, 7.119], [6.171, 6.44, 7.917], [4.016, 0.595, 8.378], [0.588, 6.921, 2.147], [3.791, 7.95, 8.411], [6.397, 9.271, 8.673], [8.244, 7.77, 2.461], [3.954, 4.194, 3.971], [7.961, 9.91, 0.826]], "O": [[9.153, 8.204, 5.89], [8.669, 7.456, 8.38], [7.688, 4.406, 8.777], [5.995, 9.188, 2.442], [3.798, 2.432, 6.249], [7.423, 9.79, 4.674], [0.581, 3.515, 2.561], [4.382, 2.007, 1.902], [4.398, 5.6, 9.722], [8.219, 2.694, 2.606], [9.944, 3.724, 7.5], [4.148, 9.432, 0.495], [2.116, 9.566, 4.491], [3.849, 6.768, 2.874], [2.503, 2.005, 4.066], [2.941, 6.389, 5.119], [1.687, 5.088, 9.711], [6.422, 4.023, 6.491], [1.166, 9.634, 7.773], [4.753, 9.921, 4.997], [3.235, 4.316, 1.492], [8.323, 5.829, 6.428], [8.564, 5.571, 3.619], [2.144, 0.19, 2.122], [0.635, 9.307, 10.106], [0.882, 1.718, 9.587], [5.784, 6.132, 4.634], [0.845, 1.616, 6.255], [3.682, 3.151, 9.363], [9.348, 3.086, 4.912], [6.132, 1.905, 4.075], [5.899, 4.092, 2.176], [3.441, 5.481, 7.4], [8.808, 5.291, 0.966], [6.638, 1.68, 9.719], [6.707, 1.163, 6.511]], "Si": [[9.141, 6.31, 2.239], [7.133, 8.529, 1.443], [2.132, 5.684, 6.396], [3.052, 3.174, 5.054], [4.64, 9.328, 9.041], [1.636, 0.692, 3.609], [9.405, 6.998, 6.941], [0.376, 3.159, 6.142], [7.175, 5.109, 7.392], [0.297, 0.301, 8.938], [4.477, 6.445, 8.256], [3.172, 4.524, 9.986], [4.39, 3.535, 2.411], [6.151, 0.61, 5.082], [9.674, 2.529, 3.29], [7.52, 0.306, 9.378], [7.046, 7.692, 8.837], [4.262, 5.936, 4.198]], "Y": [[1.603, 7.655, 9.014], [7.484, 7.573, 4.521], [10.012, 9.18, 1.971], [5.379, 2.317, 7.865], [3.878, 9.009, 2.869], [3.002, 1.221, 0.211], [9.03, 0.313, 6.114], [6.682, 5.196, 0.421], [7.119, 3.978, 4.304], [2.853, 0.309, 6.466], [1.711, 5.328, 2.99], [6.613, 1.348, 1.923], [9.92, 3.809, 9.589]]}}, "run_times": ["a learned potential's quench at 7 K/ps in LAMMPS, 4 melts to a run, 4 runs (402 atoms): 5,299 to 5,723 s each on 4 vCPUs (AMD EPYC).", "a learned potential's quench of 6 small cells in LAMMPS (80 atoms): 223 s on 4 vCPUs (AMD EPYC).", "r²SCAN relaxation, 6 runs (77 to 80 atoms): 26 to 61 s each on 16 vCPUs (AMD EPYC, Intel Xeon).", "r²SCAN single point, 6 runs (77 to 80 atoms): 7 to 11 s each on 16 vCPUs (AMD EPYC).", "HSE06 single point, 6 runs (77 to 80 atoms): 17 to 24 s each on 16 vCPUs (AMD EPYC, Intel Xeon)."]}